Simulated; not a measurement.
{"formula": "LaY2Pt4", "space_group": "Immm", "property": "orbital make-up of the electronic states", "method": {"name": "r²SCAN, with Löwdin's projections of the states", "program": "our DFT code", "known_error": "In our tests on 61 crystals, our DFT code and VASP agreed within 0.05 eV on a centre and 1 point on a share nine times in ten, but another choice of orbitals often changes a share by 10 to 60% of itself, and typically moves a centre by 0.1 eV, or by 0.3 for an early metal's d and 0.7 for a metal's p."}, "notes": ["Our DFT code projects the states on free atoms' orbitals, made orthogonal by Löwdin's method, and our own script averages over energy, so counts and shares are approximate.", "A shell's centre is the mean energy of the middle 80% of its filled states, over all its element's atoms, and its marks are the means around their 10% and 90% points. Its count includes its share of the bonds, so a formally empty shell has one too.", "Energies are from the Fermi level, and states are counted down to −12 eV, or −17 for La 5d and Y 4d. A shell may have gaps between its marks, so its centre is a mean and needn't be a level. Weight in a distant band can pull a mark far out, and the centre too.", "Densities of states are of both spins, and are converged to about 5%, except beside narrow peaks and in dips. Those at the Fermi level are averaged over about 0.1 eV, so beside a steep edge they take in its tail.", "The rest of the states lies in shells that aren't named, such as most elements' outer s, or in no orbital, as between the atoms. Most metals' empty p shells aren't projected on, so their neighbours' counts and shares take in part of that weight.", "The d shells of La and Y are wide enough to take in part of the neighbours' states, so their weight in the filled states and at the Fermi level can be too high.", "The f shell of La is empty in the free atom, so its count is mixed in from other states, and its weight in the filled states and at the Fermi level depends much on the projection.", "These states are calculated without spin–orbit coupling, which would split Pt 5d."], "values": {"filled_shells": {"La 5d": {"electrons_per_atom": 1.9, "centre_eV": -3.15, "lower_mark_eV": -5.4, "upper_mark_eV": -0.3}, "La 4f": {"electrons_per_atom": 0.2, "centre_eV": -2.55, "lower_mark_eV": -4.6, "upper_mark_eV": -0.4}, "Y 4d": {"electrons_per_atom": 1.9, "centre_eV": -2.84, "lower_mark_eV": -5.0, "upper_mark_eV": -0.5}, "Pt 5d": {"electrons_per_atom": 9.0, "centre_eV": -3.35, "lower_mark_eV": -4.8, "upper_mark_eV": -1.8}}, "states_at_the_fermi_level_per_eV_per_atom": 0.55, "mean_states_per_eV_per_atom_in_ranges_from_the_fermi_level": {"−1.5 to 0 eV": 0.37, "−0.3 to 0 eV": 0.5, "0 to 0.3 eV": 0.58, "0 to 1.5 eV": 0.72}, "shares_at_the_fermi_level_percent": {"Pt 5d": 26, "Y 4d": 26, "La 5d": 16, "La 4f": 2, "the rest": 30}, "states_at_the_fermi_level_per_eV_per_atom_of_its_element": {"La 5d": 0.62, "La 4f": 0.059, "Y 4d": 0.5, "Pt 5d": 0.26}}, "structure": {"cell": {"a": 3.928, "b": 4.237, "c": 18.94}, "sites": [["La", "2a", 0, 0, 0], ["Y", "4j", 0.5, 0, 0.3114], ["Pt", "4i", 0, 0, 0.4302], ["Pt", "4j", 0.5, 0, 0.1602]], "relaxed_in": "r²SCAN", "starting_structure": "a guess, made by putting other elements into another crystal's structure, and relaxing or resizing it with learned potentials"}, "ground_state": {"method": "r²SCAN", "program": "our DFT code", "energy_above_hull_meV_per_atom": 9, "magnetic_order": "none"}, "notes_on_the_results": {"notes": ["Within 1.5 eV of the Fermi level the density of states, per eV and atom and averaged over about 0.1 eV, is highest (1.02) at the upper end of that range. Within 1.5 eV of the Fermi level it is lowest (0.14) at −1.15 eV."]}, "run_times": {"this_property": ["Our DFT code, r²SCAN single point with density of states (7 atoms, 9×9×9 k-mesh, 17×17×17 k-mesh for the density of states): 36 s on 16 vCPUs (AMD EPYC)."]}}